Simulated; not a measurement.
{"material": "P2₁/c Pt₅Se₄(001) on Pnma SrSnO₃(001)", "family": "metals on semiconductors and insulators", "design": {"substrate": "SrSnO3", "film": "Pt5Se4", "fit": 1}, "method": "One abrupt interface between two stoichiometric slabs in vacuum, at 0 K, with the film strained to the substrate. Indices are on the axes of each space group's standard setting. Each crystal was relaxed beforehand in r²SCAN+rVV10 in VASP. The learned potential PET-MAD ranked its faces and endings, and with D3 chose the arrangement, and but for magnetic metals and some other magnets set the film's thinning and inner displacements and each slab's far face, which DFT holds as they are. r²SCAN+rVV10 in our DFT code (PAW, 480 eV, dipole correction) relaxed up to 6 Å on each side of the interface, and the same atoms of each slab alone, for up to three pairs of endings. The values are those of the pair with the highest work of separation less the cost of its two cuts, which is the potential's less what the bare slabs gain in DFT. Band edges are those of the unstrained bulk crystals in HSE06, plus any spin–orbit shift from r²SCAN in VASP, lined up by the atoms' potentials in each slab's middle, and followed to the interface along any field there.", "check_against_measurements": {"summary": "The barriers were compared with published measurements on 249 pairs, whatever face was measured and with a pair's two barriers related by its measured gap, and were 0.45 eV off for electrons and 0.53 for holes (root mean square), with the largest misses on wide gaps. Their differences between two substrates under one metal beat predicting none, though for electrons only narrowly without the gaps of over 5 eV, but those between two metals on one substrate didn't: they were 0.44 eV off against 0.38, though 70% of those measured at 0.2 eV or more had the right sign. The works were compared with those of 62 pairs, mostly from liquid drops on ceramics or glass and then raised by 28% (the median by which the solid metals' calculated surface energies exceed their liquids' measured surface tensions), and were 0.76 J/m² too high on average, most of all on nitrides, SiC and diamond, and their differences were worse than predicting none (1.04 against 0.54 J/m²). The dipole is unchecked. Where two metals' barriers were calculated to differ by 0.65 eV or more, the measured difference was typically a third of that, so a ranking of metals is the calculation's, and may not hold in real contacts. The 25 electron barriers that were calculated at 0.6 eV or less, with 1.5 eV or more for holes, were 0.5 eV too low on average. About a fifth of the library was added after this comparison: most of its magnets, ordered alloys and semimetals, every crystal of over 24 atoms, and those with Pr, Nd or a noble gas. Eleven electron barriers with those metals, seven of them Cr's, were then 0.77 eV off, or 0.43 without Cr on BN, which was 2.2 eV too low. Three more were stopped unfinished.", "properties": {"electron barrier": {"bar": "missed, with an error in a change of substrate of 0.63 eV, against a bar of 0.40 and 1.31 for predicting no change", "least_change_taken_as_resolved": "0.65 eV"}, "hole barrier": {"bar": "missed, with an error in a change of substrate of 0.80 eV, against a bar of 0.40 and 1.71 for predicting no change", "least_change_taken_as_resolved": "0.8 eV"}}, "failed": {"a barrier's change between two metals on one substrate": "an error of 0.44 eV, against a bar of 0.40 and 0.38 for predicting no change", "work of separation": "an error in a change of 1.04 J/m², against a bar of 0.45 and 0.54 for predicting no change"}}, "known_limit": "Against measurements of liquid metals on crystals with a gap, this method's works of separation did worse than predicting no change. They are those of ideal, clean faces, and can be many times the measured ones, above all on diamond, SiC and nitrides.", "warnings": ["Nothing tests how far the two crystals would react in time, or whether this interface could be grown. Other faces, endings or oxygen contents can give very different values."], "substrate": {"formula": "SrSnO3", "space_group": "Pnma", "lattice_lengths_A": [5.719, 8.081, 5.718], "face": "(001)", "cells_in_the_ending": 1, "outer_planes_before_relaxing": "O₂, O at 0.9 Å, Sr₂Sn₂ at 1.2 Å, O at 1.6 Å", "on_the_relaxed_bare_face": "each element's outermost atom lies at a depth of 0.0 Å for O, 0.7 Å for Sr and 1.1 Å for Sn", "hse06_gap_eV": 3.57, "r2scan_rvv10_gap_without_spin_orbit_coupling_eV": 2.65, "spin_orbit_coupling_included": true, "bare_ionisation_energy_eV": 7.52, "bare_electron_affinity_eV": 3.94}, "film": {"formula": "Pt5Se4", "space_group": "P2_1/c", "lattice_lengths_A": [6.603, 4.636, 11.174], "face": "(001)", "cells_in_the_ending": 1, "outer_planes_before_relaxing": "Pt, Se₂ at 0.3 Å, Pt₃ at 1.9 Å", "on_the_relaxed_bare_face": "each element's outermost atom lies at a depth of 0.0 Å for Se and 0.0 Å for Pt", "note": "The lattice lengths are the unstrained crystal's, and the bare levels the strained film's.", "bare_work_function_eV": 5.4}, "fit": "3 cells of Pt₅Se₄(001) on 2 of SrSnO₃(001), with [1-10] along [010], in 92.4 Å² and 221 atoms; the film is strained by +0.7% and +0.0% in the plane and −0.3% along its normal", "values": {"electron_barrier_eV": 0.68, "hole_barrier_eV": 2.89, "work_of_separation_J_per_m2": 0.76, "shortest_distance_across_A": 2.14, "interface_dipole_eV": 0.78}, "standard_errors": {}, "definitions": {"electron_barrier_eV": "The substrate's conduction edge less the Fermi level.", "hole_barrier_eV": "The Fermi level less the substrate's valence edge.", "work_of_separation_J_per_m2": "The energy to part the interface into two relaxed slabs, with the film still strained.", "shortest_distance_across_A": "The shortest distance between an atom of the substrate and one of the film.", "interface_dipole_eV": "How far joining raises the film's levels against the substrate's, from where a common vacuum level puts them."}, "search": ["the learned potential PET-MAD, with D3's dispersion, relaxed 48 placings of 2 pairs of endings, and has a work of separation of 0.90 J/m² for this one", "SrSnO₃ ends, before relaxing and in one cell of its face, in O₂, O at 0.9 Å, Sr₂Sn₂ at 1.2 Å, O at 1.6 Å", "Pt₅Se₄ ends, before relaxing and in one cell of its face, in Pt, Se₂ at 0.3 Å, Pt₃ at 1.9 Å"], "other_endings": ["in the same DFT with SrSnO₃ ending in O, O at 0.4 Å, O at 1.2 Å, Sr₂Sn₂ at 1.6 Å (the cut goes through a plane of O₂, and leaves it partly filled, with O), which ranks 0.14 J/m² behind: electron barrier 0.74 eV, hole barrier 2.83 eV, dipole +0.29 eV and work of separation 0.78 J/m², with a bare ionisation energy of 7.94 eV for SrSnO₃ and Se–O nearest across (its joined cell's furthest atom, of O, moved 1.12 Å)"], "bonding": "shortest distance across 2.14 Å (Pt–O, the film's atom first); contacts within 1.17 times their covalent radii and 0.7 Å of both atoms' shortest: Pt–O 2.2 per nm² at 2.14–2.22 Å, Pt–Sr 1.1 per nm² at 3.12 Å, Se–Sr 4.3 per nm² at 3.16–3.69 Å", "structure": {"cell_A": [[0.0, 8.081, 0.0], [-11.438, 0.0, 0.0], [0.0, 0.0, 50.4]], "symbols": "O O O Sr Sn Sn Sr O O O O O O Sr Sn Sn Sr O O O O O O Sr Sn Sn Sr O O O O O O Sr Sn Sn Sr O O O O O O Sr Sn Sn Sr O O O O O O Sr Sn Sn Sr O O O O O O Sr Sn Sn Sr O O O O O O Sr Sn Sn Sr O O O O O O Sr Sn Sn Sr O O O O O O Sr Sn Sn Sr O O O O O O Sr Sn Sn Sr O O O O O O Sr Sn Sn Sr O O O O O O Sr Sn Sn Sr O O O O O O Sr Sn Sn Sr O O O Pt Se Se Pt Pt Pt Se Se Pt Pt Se Se Pt Pt Pt Se Se Pt Pt Se Se Pt Pt Pt Se Se Pt Pt Se Se Pt Pt Pt Se Se Pt Pt Se Se Pt Pt Pt Se Se Pt Pt Se Se Pt Pt Pt Se Se Pt Pt Se Se Pt Pt Pt Se Se Pt Pt Se Se Pt Pt Pt Se Se Pt Pt Se Se Pt Pt Pt Se Se Pt", "substrate_atoms": 140, "positions_from_the_learned_potential_A": [[-4.0, 8.01, 7.58], [-4.0, 4.11, 7.58], [-6.05, 2.02, 8.16], [-2.85, 6.06, 8.5], [-5.61, 3.99, 8.67], [-5.61, 0.05, 8.67], [-2.89, 2.02, 8.3], [-0.29, 6.06, 8.76], [-1.68, 0.22, 9.72], [-1.67, 3.82, 9.72], [-4.6, 0.26, 10.39], [-4.6, 3.78, 10.39], [-2.98, 6.06, 11.03], [-0.2, 2.02, 11.48], [-2.86, 4.04, 11.43], [-2.86, 8.08, 11.43], [-5.59, 6.06, 11.48], [-2.74, 2.02, 11.81], [-1.24, 7.8, 12.69], [-1.24, 4.32, 12.69], [-4.1, 7.8, 13.06], [-4.1, 4.32, 13.06], [-5.65, 2.02, 13.92], [-2.71, 6.06, 14.27], [-5.72, 4.04, 14.3], [-5.72, 0.0, 14.3], [-3.01, 2.02, 14.33], [-0.07, 6.06, 14.68], [-1.62, 0.28, 15.54], [-1.62, 3.76, 15.54], [-4.47, 0.28, 15.92], [-4.47, 3.76, 15.92], [-2.93, 6.06, 16.78], [-0.15, 2.02, 17.13], [-2.86, 4.04, 17.16], [-2.86, 0.0, 17.16], [-5.57, 6.06, 17.19], [-2.79, 2.02, 17.54], [-1.24, 7.8, 18.4], [-1.24, 4.32, 18.4], [-4.1, 7.8, 18.78], [-4.1, 4.32, 18.78], [-5.65, 2.02, 19.64], [-2.71, 6.06, 19.99], [-5.72, 4.04, 20.02], [-5.72, 0.0, 20.02], [-3.01, 2.02, 20.05], [-0.07, 6.06, 20.4], [-1.62, 0.28, 21.26], [-1.62, 3.76, 21.26], [-4.47, 0.28, 21.67], [-4.46, 3.76, 21.66], [-2.97, 6.07, 22.58], [-0.1, 2.03, 22.86], [-2.84, 4.04, 22.88], [-2.84, 0.01, 22.88], [-5.54, 6.1, 22.85], [-2.65, 2.02, 23.24], [-1.24, 7.74, 24.2], [-1.17, 4.38, 24.07], [-4.03, 7.96, 24.59], [-4.03, 4.16, 24.6], [-5.58, 2.03, 25.39], [-2.81, 6.03, 25.72], [-5.85, 4.07, 25.61], [-5.77, 8.07, 25.69], [-3.04, 2.02, 25.63], [-11.25, 6.07, 26.37], [-1.82, 0.19, 26.93], [-1.76, 3.84, 26.66], [-9.72, 8.01, 7.58], [-9.72, 4.11, 7.58], [-0.33, 2.02, 8.16], [-8.57, 6.06, 8.5], [-11.33, 3.99, 8.67], [-11.33, 0.05, 8.67], [-8.61, 2.02, 8.3], [-6.01, 6.06, 8.76], [-7.39, 0.22, 9.72], [-7.39, 3.82, 9.72], [-10.32, 0.26, 10.39], [-10.31, 3.78, 10.39], [-8.7, 6.06, 11.03], [-5.92, 2.02, 11.48], [-8.58, 4.04, 11.43], [-8.58, 8.08, 11.43], [-11.3, 6.06, 11.48], [-8.46, 2.02, 11.81], [-6.96, 7.8, 12.69], [-6.96, 4.32, 12.69], [-9.82, 7.8, 13.06], [-9.82, 4.32, 13.06], [-11.37, 2.02, 13.92], [-8.43, 6.06, 14.27], [0.0, 4.04, 14.3], [0.0, 0.0, 14.3], [-8.73, 2.02, 14.33], [-5.79, 6.06, 14.68], [-7.33, 0.28, 15.54], [-7.33, 3.76, 15.54], [-10.19, 0.28, 15.92], [-10.19, 3.76, 15.92], [-8.65, 6.06, 16.78], [-5.87, 2.02, 17.13], [-8.58, 4.04, 17.16], [-8.58, 0.0, 17.16], [-11.29, 6.06, 17.19], [-8.51, 2.02, 17.54], [-6.96, 7.8, 18.4], [-6.96, 4.32, 18.4], [-9.82, 7.8, 18.78], [-9.82, 4.32, 18.78], [-11.37, 2.02, 19.64], [-8.43, 6.06, 19.99], [0.0, 4.04, 20.02], [0.0, 0.0, 20.02], [-8.73, 2.02, 20.05], [-5.79, 6.06, 20.4], [-7.33, 0.28, 21.26], [-7.33, 3.76, 21.26], [-10.21, 0.28, 21.68], [-10.2, 3.77, 21.67], [-8.71, 6.07, 22.52], [-5.9, 2.03, 22.8], [-8.58, 4.05, 22.88], [-8.58, 0.01, 22.89], [-11.26, 6.08, 22.86], [-8.51, 2.03, 23.31], [-6.91, 7.81, 24.04], [-6.85, 4.32, 23.89], [-9.81, 7.83, 24.59], [-9.8, 4.31, 24.57], [-11.25, 2.0, 25.49], [-8.47, 6.08, 25.82], [-0.02, 4.06, 25.72], [-0.02, 8.06, 25.78], [-8.64, 2.03, 25.85], [-5.43, 6.05, 25.87], [-7.46, 0.1, 26.8], [-7.52, 4.0, 26.61], [-4.83, 1.25, 42.82], [-4.82, 3.67, 42.82], [-1.03, 1.52, 42.72], [-2.98, 3.94, 41.14], [-2.87, 1.27, 41.1], [-2.93, 6.67, 41.18], [-4.85, 1.01, 39.6], [-1.03, 6.95, 39.6], [-1.0, 1.28, 39.27], [-4.81, 2.63, 37.6], [-3.29, 6.14, 37.29], [-2.55, 1.81, 37.22], [-4.19, 4.42, 35.73], [-5.47, 0.83, 35.71], [-2.94, 8.03, 35.68], [-4.59, 2.55, 34.2], [-0.03, 0.91, 34.12], [-2.32, 1.73, 33.82], [-6.16, 3.01, 32.13], [-2.3, 0.14, 31.81], [-2.21, 3.37, 31.85], [-0.37, 0.46, 30.24], [-4.15, 3.05, 30.36], [-4.2, 0.39, 30.19], [-5.93, 2.79, 28.71], [-2.2, 0.88, 28.63], [-2.32, 3.3, 28.56], [-1.02, 3.95, 42.82], [-1.01, 6.36, 42.82], [-8.65, 4.21, 42.72], [-10.61, 6.63, 41.14], [-10.5, 3.96, 41.1], [-10.55, 1.28, 41.18], [-1.04, 3.7, 39.6], [-8.66, 1.56, 39.6], [-8.62, 3.97, 39.27], [-1.0, 5.33, 37.6], [-10.91, 0.75, 37.29], [-10.17, 4.51, 37.22], [-0.37, 7.11, 35.73], [-1.66, 3.53, 35.71], [-10.57, 2.64, 35.68], [-0.78, 5.24, 34.2], [-7.66, 3.61, 34.12], [-9.94, 4.43, 33.82], [-2.32, 5.81, 32.2], [-9.85, 2.84, 31.76], [-9.96, 6.08, 31.82], [-7.94, 3.08, 30.17], [-0.48, 5.86, 30.35], [-0.32, 3.2, 30.27], [-2.42, 5.69, 28.88], [-9.97, 3.5, 28.51], [-9.95, 5.91, 28.53], [-8.65, 6.64, 42.82], [-8.63, 0.97, 42.82], [-4.84, 6.91, 42.72], [-6.79, 1.25, 41.14], [-6.68, 6.66, 41.1], [-6.74, 3.97, 41.18], [-8.66, 6.4, 39.6], [-4.84, 4.25, 39.6], [-4.81, 6.67, 39.27], [-8.63, 8.02, 37.6], [-7.1, 3.45, 37.29], [-6.36, 7.2, 37.22], [-8.0, 1.72, 35.73], [-9.29, 6.22, 35.71], [-6.76, 5.33, 35.68], [-8.4, 7.94, 34.2], [-3.85, 6.3, 34.12], [-6.13, 7.12, 33.82], [-9.94, 0.43, 32.12], [-6.21, 5.45, 31.89], [-6.11, 0.61, 31.72], [-4.3, 5.75, 30.39], [-8.06, 0.42, 30.24], [-8.05, 5.82, 30.28], [-9.96, 0.24, 28.62], [-6.14, 6.01, 28.73], [-6.04, 0.34, 28.44]], "relaxed_positions_A": [[-4.0, 8.01, 7.58], [-4.0, 4.11, 7.58], [-6.05, 2.02, 8.16], [-2.85, 6.06, 8.5], [-5.61, 3.99, 8.67], [-5.61, 0.05, 8.67], [-2.89, 2.02, 8.3], [-0.29, 6.06, 8.76], [-1.68, 0.22, 9.72], [-1.67, 3.82, 9.72], [-4.6, 0.26, 10.39], [-4.6, 3.78, 10.39], [-2.98, 6.06, 11.03], [-0.2, 2.02, 11.48], [-2.86, 4.04, 11.43], [-2.86, 8.08, 11.43], [-5.59, 6.06, 11.48], [-2.74, 2.02, 11.81], [-1.24, 7.8, 12.69], [-1.24, 4.32, 12.69], [-4.1, 7.8, 13.06], [-4.1, 4.32, 13.06], [-5.65, 2.02, 13.92], [-2.71, 6.06, 14.27], [-5.72, 4.04, 14.3], [-5.72, 0.0, 14.3], [-3.01, 2.02, 14.33], [-0.07, 6.06, 14.68], [-1.62, 0.28, 15.54], [-1.62, 3.76, 15.54], [-4.47, 0.28, 15.92], [-4.47, 3.76, 15.92], [-2.93, 6.06, 16.78], [-0.15, 2.02, 17.13], [-2.86, 4.04, 17.16], [-2.86, 0.0, 17.16], [-5.57, 6.06, 17.19], [-2.79, 2.02, 17.54], [-1.24, 7.8, 18.4], [-1.24, 4.32, 18.4], [-4.1, 7.8, 18.78], [-4.1, 4.32, 18.78], [-5.65, 2.02, 19.64], [-2.71, 6.06, 19.99], [-5.72, 4.04, 20.02], [-5.72, 0.0, 20.02], [-3.01, 2.02, 20.05], [-0.07, 6.06, 20.4], [-1.62, 0.28, 21.26], [-1.62, 3.76, 21.26], [-4.46, 0.27, 21.64], [-4.45, 3.75, 21.64], [-2.97, 6.05, 22.53], [-0.11, 2.02, 22.85], [-2.84, 4.03, 22.9], [-2.83, -0.01, 22.88], [-5.53, 6.08, 22.86], [-2.71, 2.01, 23.23], [-1.1, 7.79, 23.93], [-1.18, 4.32, 24.09], [-4.01, 7.88, 24.58], [-4.03, 4.21, 24.61], [-5.45, 2.01, 25.46], [-2.76, 6.04, 25.86], [-5.82, 4.06, 25.61], [-5.77, 8.06, 25.66], [-2.89, 1.98, 25.71], [-11.22, 6.02, 26.25], [-1.7, 0.07, 26.66], [-1.74, 3.86, 26.8], [-9.72, 8.01, 7.58], [-9.72, 4.11, 7.58], [-0.33, 2.02, 8.16], [-8.57, 6.06, 8.5], [-11.33, 3.99, 8.67], [-11.33, 0.05, 8.67], [-8.61, 2.02, 8.3], [-6.01, 6.06, 8.76], [-7.39, 0.22, 9.72], [-7.39, 3.82, 9.72], [-10.32, 0.26, 10.39], [-10.31, 3.78, 10.39], [-8.7, 6.06, 11.03], [-5.92, 2.02, 11.48], [-8.58, 4.04, 11.43], [-8.58, 8.08, 11.43], [-11.3, 6.06, 11.48], [-8.46, 2.02, 11.81], [-6.96, 7.8, 12.69], [-6.96, 4.32, 12.69], [-9.82, 7.8, 13.06], [-9.82, 4.32, 13.06], [-11.37, 2.02, 13.92], [-8.43, 6.06, 14.27], [0.0, 4.04, 14.3], [0.0, 0.0, 14.3], [-8.73, 2.02, 14.33], [-5.79, 6.06, 14.68], [-7.33, 0.28, 15.54], [-7.33, 3.76, 15.54], [-10.19, 0.28, 15.92], [-10.19, 3.76, 15.92], [-8.65, 6.06, 16.78], [-5.87, 2.02, 17.13], [-8.58, 4.04, 17.16], [-8.58, 0.0, 17.16], [-11.29, 6.06, 17.19], [-8.51, 2.02, 17.54], [-6.96, 7.8, 18.4], [-6.96, 4.32, 18.4], [-9.82, 7.8, 18.78], [-9.82, 4.32, 18.78], [-11.37, 2.02, 19.64], [-8.43, 6.06, 19.99], [0.0, 4.04, 20.02], [0.0, 0.0, 20.02], [-8.73, 2.02, 20.05], [-5.79, 6.06, 20.4], [-7.33, 0.28, 21.26], [-7.33, 3.76, 21.26], [-10.18, 0.28, 21.65], [-10.18, 3.76, 21.65], [-8.67, 6.06, 22.51], [-5.86, 2.02, 22.82], [-8.56, 4.04, 22.91], [-8.57, -0.0, 22.91], [-11.23, 6.0, 22.87], [-8.5, 2.01, 23.31], [-6.86, 7.85, 23.99], [-6.79, 4.26, 23.87], [-9.73, 7.81, 24.64], [-9.78, 4.31, 24.57], [-11.22, 2.01, 25.43], [-8.51, 6.05, 26.03], [-0.03, 4.03, 25.76], [-0.05, 8.02, 25.66], [-8.69, 2.01, 25.88], [-5.48, 6.07, 25.97], [-7.4, 0.16, 26.8], [-7.49, 3.94, 26.6], [-5.07, 1.45, 43.02], [-5.05, 3.86, 43.02], [-1.26, 1.72, 42.92], [-3.22, 4.14, 41.35], [-3.1, 1.47, 41.31], [-3.16, 6.86, 41.38], [-5.08, 1.21, 39.8], [-1.26, 7.14, 39.8], [-1.23, 1.48, 39.48], [-5.05, 2.83, 37.8], [-3.52, 6.34, 37.49], [-2.78, 2.01, 37.42], [-4.42, 4.61, 35.93], [-5.71, 1.03, 35.91], [-3.18, 8.22, 35.88], [-4.82, 2.74, 34.4], [-0.27, 1.11, 34.33], [-2.55, 1.93, 34.02], [-6.4, 3.22, 32.32], [-2.55, 0.31, 32.04], [-2.42, 3.54, 32.01], [-0.68, 0.61, 30.42], [-4.37, 3.23, 30.55], [-4.5, 0.61, 30.52], [-6.15, 2.97, 28.91], [-2.68, 0.92, 28.86], [-2.59, 3.36, 28.7], [-1.25, 4.14, 43.02], [-1.24, 6.56, 43.02], [-8.88, 4.41, 42.92], [-10.84, 6.83, 41.35], [-10.73, 4.16, 41.31], [-10.79, 1.48, 41.38], [-1.27, 3.9, 39.8], [-8.89, 1.75, 39.8], [-8.85, 4.17, 39.48], [-1.23, 5.52, 37.8], [-11.15, 0.95, 37.49], [-10.4, 4.7, 37.42], [-0.61, 7.31, 35.93], [-1.89, 3.72, 35.91], [-10.8, 2.84, 35.88], [-1.01, 5.44, 34.4], [-7.89, 3.8, 34.33], [-10.18, 4.62, 34.02], [-2.56, 5.98, 32.37], [-10.12, 3.04, 31.91], [-10.21, 6.26, 32.01], [-8.17, 3.25, 30.35], [-0.69, 6.0, 30.52], [-0.54, 3.35, 30.35], [-2.61, 5.81, 29.02], [-10.14, 3.64, 28.6], [-10.16, 6.05, 28.68], [-8.88, 6.84, 43.02], [-8.87, 1.17, 43.02], [-5.07, 7.1, 42.92], [-7.03, 1.44, 41.35], [-6.92, 6.85, 41.31], [-6.98, 4.17, 41.38], [-8.9, 6.6, 39.8], [-5.08, 4.45, 39.8], [-5.04, 6.86, 39.48], [-8.86, 8.22, 37.8], [-7.33, 3.64, 37.49], [-6.59, 7.4, 37.42], [-8.23, 1.92, 35.93], [-9.52, 6.42, 35.91], [-6.99, 5.53, 35.88], [-8.63, 8.13, 34.4], [-4.08, 6.5, 34.33], [-6.36, 7.32, 34.02], [-10.21, 0.62, 32.29], [-6.43, 5.66, 32.05], [-6.46, 0.81, 31.99], [-4.5, 5.94, 30.55], [-8.35, 0.58, 30.42], [-8.29, 5.99, 30.46], [-10.21, 0.38, 28.81], [-6.37, 6.16, 28.88], [-6.25, 0.51, 28.68]], "largest_force_eV_per_A": 0.073}, "run_times": ["structure search with the learned potential PET-MAD and D3 (221 atoms): 662 s on 16 vCPUs (AMD EPYC).", "r²SCAN+rVV10 potentials and edges of a bulk crystal in our DFT code (20 atoms): 15 s on 16 vCPUs (AMD EPYC).", "HSE06 band edges of a bulk crystal in our DFT code (20 atoms): 12 s on 60 vCPUs (AMD EPYC).", "r²SCAN+rVV10 relaxation of a slab in our DFT code, 5 runs (81 to 221 atoms): 111 to 3,524 s each on 16 vCPUs (Intel Xeon).", "r²SCAN+rVV10 single point of a slab in our DFT code, 2 runs (221 atoms): 455 to 543 s each on 60 vCPUs (AMD EPYC, Intel Xeon).", "r²SCAN+rVV10 single point of a slab in our DFT code, 3 runs (81 to 140 atoms): 297 to 441 s each on 16 vCPUs (Intel Xeon)."]}